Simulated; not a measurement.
{"material": "Fm-3m Cs₂ZrCl₆(100) on I-42m Zr₃GeO₈(001)", "family": "junctions of semiconductors and insulators", "design": {"substrate": "Zr3GeO8", "film": "Cs2ZrCl6", "fit": 1}, "method": "One abrupt interface between two stoichiometric slabs in vacuum, at 0 K, with the film strained to the substrate. Indices are on the axes of each space group's standard setting. Each crystal was relaxed beforehand in r²SCAN+rVV10 in VASP. The learned potential PET-MAD ranked its faces and endings, and with D3 chose the arrangement, and but for magnetic metals and some other magnets set the film's thinning and inner displacements and each slab's far face, which DFT holds as they are. r²SCAN+rVV10 in our DFT code (PAW, 480 eV, dipole correction) relaxed up to 6 Å on each side of the interface, and the same atoms of each slab alone, for up to three pairs of endings. The values are those of the pair with the highest work of separation less the cost of its two cuts, which is the potential's less what the bare slabs gain in DFT. Band edges are those of the unstrained bulk crystals in HSE06, plus any spin–orbit shift from r²SCAN in VASP, lined up by the atoms' potentials in each slab's middle, and followed to the interface along any field there.", "check_against_measurements": {"summary": "The valence offsets were compared with published measurements on 103 pairs, whatever face was measured, and the conduction offsets on 40, many of them derived from measured gaps. They were 0.91 and 0.93 eV off (root mean square). Half of the valence offsets were within 0.38 eV, but 19 missed by over 1 eV, and the worst by 3.9 eV. Sorted afterwards, those with a face that is said to be made neutral by a partly filled plane, or with a warning of a field, did no better than predicting no change, and those with a gap of over 6 eV were about 1.2 eV off. The work and the dipole are unchecked. About a fifth of the library was added after this comparison: most of its magnets, ordered alloys and semimetals, every crystal of over 24 atoms, and those with Pr, Nd or a noble gas.", "properties": {"valence offset": {"bar": "missed, with a mean error in a change of 0.92 eV, against a bar of 0.35 and 1.76 for predicting no change", "least_change_taken_as_resolved": "0.95 eV"}, "conduction offset": {"bar": "missed, with a mean error in a change of 0.70 eV, against a bar of 0.35 and 1.42 for predicting no change", "least_change_taken_as_resolved": "0.95 eV"}}}, "known_limit": "Our DFT code often warns that a k-mesh, which is shifted off Γ, lacks the crystal's symmetry. For 107 bulk crystals with that warning, the HSE06 gaps were within 0.1 eV of VASP's. Its effect on the slabs is untested.", "warnings": ["Nothing tests how far the two crystals would react in time, or whether this interface could be grown. Other faces, endings or oxygen contents can give very different values."], "caution": "Some of these results are doubtful; see the notes after them.", "substrate": {"formula": "Zr3GeO8", "space_group": "I-42m", "lattice_lengths_A": [5.009, 5.009, 10.454], "face": "(001)", "cells_in_the_ending": 1, "outer_planes_before_relaxing": "O₂, ZrGe at 0.9 Å, O₂ at 1.9 Å, O₂ at 2.6 Å", "on_the_relaxed_bare_face": "each element's outermost atom lies at a depth of 0.0 Å for O, 0.7 Å for Ge and 0.9 Å for Zr", "hse06_gap_eV": 5.72, "r2scan_rvv10_gap_without_spin_orbit_coupling_eV": 4.58, "spin_orbit_coupling_included": true, "bare_ionisation_energy_eV": 8.66, "bare_electron_affinity_eV": 2.94}, "film": {"formula": "Cs2ZrCl6", "space_group": "Fm-3m", "lattice_lengths_A": [10.317, 10.317, 10.317], "face": "(100)", "cells_in_the_ending": 1, "outer_planes_before_relaxing": "CsCl, ZrCl₄ at 2.6 Å (the cut goes through a plane of Cs₂Cl₂, and leaves it partly filled, with CsCl)", "on_the_relaxed_bare_face": "each element's outermost atom lies at a depth of 0.0 Å for Cl, 0.2 Å for Cs and 2.5 Å for Zr", "note": "The lattice lengths are the unstrained crystal's, and the bare levels the strained film's.", "hse06_gap_eV": 4.92, "r2scan_rvv10_gap_without_spin_orbit_coupling_eV": 4.04, "spin_orbit_coupling_included": true, "bare_ionisation_energy_eV": 6.51, "bare_electron_affinity_eV": 1.59}, "fit": "1 cell of Cs₂ZrCl₆(100) on 2 of Zr₃GeO₈(001), with [011] along [110], in 50.2 Å² and 132 atoms; the film is strained by −2.9% and −2.9% in the plane and +2.9% along its normal", "values": {"valence_offset_eV": 0.82, "conduction_offset_eV": 0.03, "work_of_separation_J_per_m2": 0.25, "shortest_distance_across_A": 3.1, "interface_dipole_eV": -1.32, "alignment": "between types I and II, as the two conduction edges are nearly level"}, "standard_errors": {}, "definitions": {"valence_offset_eV": "The film's valence edge less the substrate's.", "conduction_offset_eV": "The film's conduction edge less the substrate's.", "work_of_separation_J_per_m2": "The energy to part the interface into two relaxed slabs, with the film still strained.", "shortest_distance_across_A": "The shortest distance between an atom of the substrate and one of the film.", "interface_dipole_eV": "How far joining raises the film's levels against the substrate's, from where a common vacuum level puts them."}, "search": ["the learned potential PET-MAD, with D3's dispersion, relaxed 32 placings of 2 pairs of endings, and has a work of separation of 0.27 J/m² for this one", "Zr₃GeO₈ ends, before relaxing and in one cell of its face, in O₂, ZrGe at 0.9 Å, O₂ at 1.9 Å, O₂ at 2.6 Å", "Cs₂ZrCl₆ ends, before relaxing and in one cell of its face, in CsCl, ZrCl₄ at 2.6 Å (the cut goes through a plane of Cs₂Cl₂, and leaves it partly filled, with CsCl)"], "other_endings": ["in the same DFT with Zr₃GeO₈ ending in O₂, Zr₂ at 1.0 Å, O₂ at 1.9 Å, O₂ at 2.6 Å, which ranks 0.02 J/m² behind: valence offset +1.61 eV, conduction offset +0.82 eV, dipole −0.63 eV and work of separation 0.22 J/m², with a bare ionisation energy of 8.75 eV for Zr₃GeO₈ and Cs–O nearest across (its joined cell's furthest atom, of O, moved 0.40 Å)"], "bonding": "shortest distance across 3.10 Å (Cl–Zr, the film's atom first); contacts within 1.17 times their covalent radii and 0.7 Å of both atoms' shortest: Cl–Zr 2.0 per nm² at 3.10 Å, Cs–O 8.0 per nm² at 3.20–3.63 Å, Cs–Ge 2.0 per nm² at 3.47 Å", "structure": {"cell_A": [[5.009, 5.009, 0.0], [-5.009, 5.009, 0.0], [0.0, 0.0, 57.6]], "symbols": "O O Zr Zr O O O O Zr Ge O O O O Zr Zr O O O O Zr Ge O O O O Zr Zr O O O O Zr Ge O O O O Zr Zr O O O O Zr Ge O O O O Zr Zr O O O O Zr Ge O O O O Zr Zr O O O O Zr Ge O O O O Zr Zr O O O O Zr Ge O O O O Zr Zr O O O O Zr Ge O O Cs Cl Zr Cl Cl Cl Cl Cl Cs Cs Cl Zr Cl Cl Cl Cl Cl Cs Cs Cl Zr Cl Cl Cl Cl Cl Cs Cs Cl Zr Cl Cl Cl Cl Cl Cs", "substrate_atoms": 96, "positions_from_the_learned_potential_A": [[1.16, 1.18, 7.08], [3.84, 3.85, 7.08], [-0.0, 2.51, 8.04], [-2.51, 5.02, 8.04], [-1.5, 6.52, 8.93], [1.5, 3.51, 8.93], [1.07, 1.08, 9.76], [-1.07, 8.94, 9.76], [2.5, 2.51, 10.64], [-0.0, 0.0, 10.67], [1.08, 3.93, 11.58], [-1.08, 6.09, 11.58], [3.49, 3.49, 12.32], [1.52, 1.52, 12.32], [-2.5, 5.01, 13.28], [0.0, 2.5, 13.28], [0.99, 4.02, 14.23], [-0.99, 5.99, 14.23], [3.57, 3.57, 14.95], [1.44, 1.44, 14.95], [0.0, 0.0, 15.89], [2.5, 2.5, 15.89], [-1.44, 6.44, 16.83], [1.44, 3.57, 16.83], [0.99, 0.99, 17.55], [4.02, 4.02, 17.55], [0.0, 2.5, 18.5], [-2.5, 5.01, 18.5], [-1.52, 6.53, 19.45], [1.52, 3.49, 19.45], [1.07, 1.07, 20.18], [3.94, 3.94, 20.18], [2.5, 2.5, 21.12], [0.0, 0.0, 21.12], [1.07, 3.94, 22.05], [-1.07, 6.08, 22.05], [-1.52, 8.49, 22.8], [-3.48, 6.54, 22.81], [-2.49, 5.02, 23.73], [0.0, 2.5, 23.74], [0.99, 4.01, 24.67], [-0.92, 5.93, 24.65], [-1.37, 8.56, 25.48], [-3.54, 6.38, 25.53], [0.04, 9.96, 26.25], [-2.45, 7.48, 26.43], [-1.32, 6.37, 27.23], [1.44, 3.59, 27.24], [1.16, 6.19, 7.08], [-1.17, 3.85, 7.08], [-0.0, 7.52, 8.04], [2.5, 5.02, 8.04], [-1.5, 1.51, 8.93], [-3.51, 3.51, 8.93], [1.07, 6.09, 9.76], [-1.07, 3.93, 9.76], [-2.51, 2.51, 10.64], [-0.0, 5.01, 10.67], [-3.93, 3.93, 11.58], [3.93, 6.09, 11.58], [-1.52, 3.49, 12.32], [1.52, 6.53, 12.32], [2.5, 5.01, 13.28], [0.0, 7.51, 13.28], [0.99, 9.03, 14.23], [4.02, 5.99, 14.23], [-1.44, 3.57, 14.95], [1.44, 6.44, 14.95], [0.0, 5.01, 15.89], [-2.5, 2.5, 15.89], [3.57, 6.44, 16.83], [1.44, 8.58, 16.83], [0.99, 5.99, 17.55], [-0.99, 4.02, 17.55], [0.0, 7.51, 18.5], [2.5, 5.01, 18.5], [-1.52, 1.52, 19.45], [-3.49, 3.49, 19.45], [1.07, 6.08, 20.18], [-1.07, 3.94, 20.18], [-2.5, 2.5, 21.12], [0.0, 5.01, 21.12], [-3.94, 3.94, 22.04], [-1.07, 1.07, 22.04], [-1.52, 3.48, 22.83], [1.53, 6.53, 22.83], [2.5, 5.0, 23.74], [-0.01, 7.5, 23.73], [1.02, 8.99, 24.63], [-0.95, 0.95, 24.62], [-1.37, 3.54, 25.63], [1.47, 6.37, 25.65], [0.03, 4.96, 26.36], [-2.45, 2.46, 26.58], [-1.26, 1.27, 27.25], [-3.65, 3.65, 27.25], [1.67, 6.61, 50.34], [-0.83, 9.12, 50.52], [-0.83, 9.12, 48.02], [-0.83, 1.56, 47.99], [-0.84, 6.66, 47.99], [-3.38, 4.1, 47.98], [1.72, 4.12, 47.99], [-0.84, 9.12, 45.53], [-3.34, 6.62, 45.33], [1.67, 6.61, 45.29], [-0.83, 4.11, 45.12], [-0.83, 4.11, 42.64], [-0.82, 6.57, 42.64], [-0.85, 1.65, 42.63], [1.63, 4.09, 42.64], [-3.29, 4.13, 42.64], [-0.84, 4.11, 40.15], [1.67, 6.62, 39.98], [-3.34, 6.62, 39.98], [-0.84, 9.12, 39.82], [-0.83, 9.12, 37.33], [-0.82, 1.56, 37.33], [-0.85, 6.66, 37.33], [-3.38, 4.09, 37.33], [1.71, 4.13, 37.33], [-0.84, 9.11, 34.86], [-3.34, 6.61, 34.61], [1.66, 6.61, 34.57], [-0.82, 4.12, 34.42], [-0.85, 4.09, 31.91], [-0.86, 6.55, 31.95], [-0.88, 1.63, 32.03], [1.6, 4.07, 31.95], [-3.31, 4.06, 32.03], [-0.87, 4.06, 29.41], [-3.48, 6.47, 29.64]], "relaxed_positions_A": [[1.16, 1.18, 7.08], [3.84, 3.85, 7.08], [-0.0, 2.51, 8.04], [-2.51, 5.02, 8.04], [-1.5, 6.52, 8.93], [1.5, 3.51, 8.93], [1.07, 1.08, 9.76], [-1.07, 8.94, 9.76], [2.5, 2.51, 10.64], [-0.0, 0.0, 10.67], [1.08, 3.93, 11.58], [-1.08, 6.09, 11.58], [3.49, 3.49, 12.32], [1.52, 1.52, 12.32], [-2.5, 5.01, 13.28], [0.0, 2.5, 13.28], [0.99, 4.02, 14.23], [-0.99, 5.99, 14.23], [3.57, 3.57, 14.95], [1.44, 1.44, 14.95], [0.0, 0.0, 15.89], [2.5, 2.5, 15.89], [-1.44, 6.44, 16.83], [1.44, 3.57, 16.83], [0.99, 0.99, 17.55], [4.02, 4.02, 17.55], [0.0, 2.5, 18.5], [-2.5, 5.01, 18.5], [-1.52, 6.53, 19.45], [1.52, 3.49, 19.45], [1.07, 1.07, 20.18], [3.94, 3.94, 20.18], [2.5, 2.5, 21.12], [0.0, 0.0, 21.12], [1.07, 3.94, 22.04], [-1.07, 6.08, 22.04], [-1.52, 8.5, 22.79], [-3.48, 6.54, 22.81], [-2.49, 5.02, 23.74], [0.0, 2.51, 23.74], [0.99, 4.02, 24.66], [-0.92, 5.93, 24.65], [-1.37, 8.57, 25.46], [-3.53, 6.39, 25.51], [0.04, 9.98, 26.26], [-2.44, 7.5, 26.43], [-1.31, 6.39, 27.22], [1.46, 3.61, 27.22], [1.16, 6.19, 7.08], [-1.17, 3.85, 7.08], [-0.0, 7.52, 8.04], [2.5, 5.02, 8.04], [-1.5, 1.51, 8.93], [-3.51, 3.51, 8.93], [1.07, 6.09, 9.76], [-1.07, 3.93, 9.76], [-2.51, 2.51, 10.64], [-0.0, 5.01, 10.67], [-3.93, 3.93, 11.58], [3.93, 6.09, 11.58], [-1.52, 3.49, 12.32], [1.52, 6.53, 12.32], [2.5, 5.01, 13.28], [0.0, 7.51, 13.28], [0.99, 9.03, 14.23], [4.02, 5.99, 14.23], [-1.44, 3.57, 14.95], [1.44, 6.44, 14.95], [0.0, 5.01, 15.89], [-2.5, 2.5, 15.89], [3.57, 6.44, 16.83], [1.44, 8.58, 16.83], [0.99, 5.99, 17.55], [-0.99, 4.02, 17.55], [0.0, 7.51, 18.5], [2.5, 5.01, 18.5], [-1.52, 1.52, 19.45], [-3.49, 3.49, 19.45], [1.07, 6.08, 20.18], [-1.07, 3.94, 20.18], [-2.5, 2.5, 21.12], [0.0, 5.01, 21.12], [-3.94, 3.94, 22.03], [-1.07, 1.08, 22.03], [-1.52, 3.48, 22.82], [1.53, 6.53, 22.83], [2.51, 5.0, 23.75], [-0.01, 7.51, 23.74], [1.02, 9.01, 24.62], [-0.93, 0.95, 24.61], [-1.38, 3.54, 25.62], [1.47, 6.38, 25.65], [0.03, 4.96, 26.38], [-2.45, 2.47, 26.59], [-1.26, 1.28, 27.24], [-3.65, 3.66, 27.23], [1.65, 6.58, 50.12], [-0.85, 9.08, 50.3], [-0.86, 9.08, 47.8], [-0.85, 1.52, 47.77], [-0.87, 6.62, 47.77], [-3.41, 4.06, 47.76], [1.69, 4.08, 47.77], [-0.86, 9.08, 45.31], [-3.37, 6.58, 45.11], [1.65, 6.58, 45.07], [-0.86, 4.07, 44.9], [-0.86, 4.08, 42.41], [-0.85, 6.54, 42.41], [-0.88, 1.62, 42.41], [1.6, 4.06, 42.42], [-3.32, 4.09, 42.41], [-0.86, 4.08, 39.93], [1.64, 6.58, 39.76], [-3.36, 6.58, 39.76], [-0.86, 9.09, 39.6], [-0.86, 9.09, 37.11], [-0.85, 1.53, 37.11], [-0.88, 6.63, 37.11], [-3.41, 4.06, 37.11], [1.69, 4.09, 37.11], [-0.86, 9.08, 34.62], [-3.36, 6.58, 34.47], [1.64, 6.58, 34.45], [-0.84, 4.1, 34.25], [-0.86, 4.07, 31.78], [-0.88, 6.52, 31.77], [-0.91, 1.61, 31.85], [1.58, 4.05, 31.77], [-3.32, 4.03, 31.85], [-0.89, 4.04, 29.2], [-3.51, 6.44, 29.56]], "largest_force_eV_per_A": 0.065}, "notes_on_the_results": {"warnings": ["Cs₂ZrCl₆'s bare levels, and so the dipole, are those of its partly filled plane, and may be far from a real surface's. So may the line-up, where the crystals hardly bond."]}, "run_times": ["structure search with the learned potential PET-MAD and D3 (132 atoms): 542 s on 16 vCPUs (AMD EPYC).", "r²SCAN+rVV10 potentials and edges of a bulk crystal in our DFT code, 2 runs (9 to 12 atoms): 8 to 9 s each on 16 vCPUs (AMD EPYC, Intel Xeon).", "HSE06 band edges of a bulk crystal in our DFT code, 2 runs (9 to 12 atoms): 10 to 13 s each on 16 vCPUs (AMD EPYC).", "r²SCAN+rVV10 relaxation of a slab in our DFT code, 5 runs (36 to 132 atoms): 19 to 398 s each on 16 vCPUs (AMD EPYC, Intel Xeon).", "r²SCAN+rVV10 single point of a slab in our DFT code, 5 runs (36 to 132 atoms): 31 to 227 s each on 16 vCPUs (AMD EPYC, Intel Xeon)."]}